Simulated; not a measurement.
{"formula": "ZrAs2O7", "space_group": "Pnnm", "property": "effective masses", "method": {"name": "r²SCAN without spin–orbit coupling or phonons, as the bare bands' conductivity masses, averaged over each edge's carriers at 300 K", "program": "The DFT code and BoltzTraP2 26.3.1", "known_error": "We have no test on bands as narrow as its holes', whose masses depend strongly on the functional, and whose real carriers often hop as small polarons, while in our tests the electrons' masses of 12 semiconductors were 8% off HSE06's."}, "notes": ["A carrier's mass is the harmonic mean over directions.", "The distance to the next band is the least at one k-point, among the states within 0.1 eV of the edge.", "The remaining notes are on the crystal's structure and ground state.", "The gap in r²SCAN is typically 20 to 30% too narrow, by our tests."], "structure": {"cell": {"a": 7.122, "b": 8.847, "c": 5.67}, "sites": [["Zr", "2a", 0, 0, 0], ["As", "4g", 0.1967, 0.3882, 0], ["O", "2c", 0, 0.5, 0], ["O", "4g", 0.1238, 0.2108, 0], ["O", "8h", 0.1868, 0.9297, 0.2563]], "relaxed_in": "r²SCAN", "starting_structure": "a guess, made by putting other elements into another crystal's structure, and relaxing or resizing it with learned potentials"}, "values": {"electron_mass_mₑ": 0.53, "electron_masses_by_direction_mₑ": {"along b": 0.5, "along a": 0.5, "along c": 0.61}, "electron_density_of_states_mass_mₑ": 0.52, "effective_density_of_conduction_states_at_300_K_per_cm3": 9.5e+18, "conduction_bottom_at": "Γ", "distance_to_the_next_conduction_band_eV": 0.44, "hole_mass_mₑ": 3.1, "hole_masses_by_direction_mₑ": {"along c": 1.6, "along b": 4.9, "along a": 8.5}, "hole_density_of_states_mass_mₑ": 4.0, "effective_density_of_valence_states_at_300_K_per_cm3": 2e+20, "valence_top_at": "Γ", "distance_to_the_next_valence_band_eV": 0.0}, "ground_state": {"method": "r²SCAN", "program": "dft", "energy_above_hull_meV_per_atom": 42, "magnetic_order": "none"}, "notes_on_the_results": {"notes": ["The remaining notes are on the crystal's structure and ground state.", "The crystal lies 42 meV per atom above another structure of this formula, one built by analogy with a form of TiAs₂O₇, in space group P2_1/c."]}, "run_times": {"this_property": ["r²SCAN single point with band energies, 5 runs (20 atoms, 24 k-points): from 8 s (bands at 36 k-points) to 25 s (bands at 320 k-points) on 16 vCPUs (AMD EPYC), summing to 76 s.", "BoltzTraP2, band interpolation and Boltzmann transport (20 atoms, 10 bands, 439 irreducible k-points): 5 s on 4 vCPUs (AMD EPYC).", "Together these used 21 vCPU-minutes."]}}